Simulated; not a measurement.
{"material": "Fd-3m LaMg₂(111) on P4₁2₁2 MgAs₄(100)", "family": "metals on semiconductors and insulators", "design": {"substrate": "MgAs4", "film": "LaMg2", "fit": 1}, "method": "One abrupt interface between two stoichiometric slabs in vacuum, at 0 K, with the film strained to the substrate. Indices are on the axes of each space group's standard setting. Each crystal was relaxed beforehand in r²SCAN+rVV10 in VASP. The learned potential PET-MAD ranked its faces and endings, and with D3 chose the arrangement, and but for magnetic metals and some other magnets set the film's thinning and inner displacements and each slab's far face, which DFT holds as they are. r²SCAN+rVV10 in our DFT code (PAW, 480 eV, dipole correction) relaxed up to 6 Å on each side of the interface, and the same atoms of each slab alone, for up to three pairs of endings. The values are those of the pair with the highest work of separation less the cost of its two cuts, which is the potential's less what the bare slabs gain in DFT. Band edges are those of the unstrained bulk crystals in HSE06, plus any spin–orbit shift from r²SCAN in VASP, lined up by the atoms' potentials in each slab's middle, and followed to the interface along any field there.", "check_against_measurements": {"summary": "The barriers were compared with published measurements on 249 pairs, whatever face was measured and with a pair's two barriers related by its measured gap, and were 0.45 eV off for electrons and 0.53 for holes (root mean square), with the largest misses on wide gaps. Their differences between two substrates under one metal beat predicting none, though for electrons only narrowly without the gaps of over 5 eV, but those between two metals on one substrate didn't: they were 0.44 eV off against 0.38, though 70% of those measured at 0.2 eV or more had the right sign. The works were compared with those of 62 pairs, mostly from liquid drops on ceramics or glass and then raised by 28% (the median by which the solid metals' calculated surface energies exceed their liquids' measured surface tensions), and were 0.76 J/m² too high on average, most of all on nitrides, SiC and diamond, and their differences were worse than predicting none (1.04 against 0.54 J/m²). The dipole is unchecked. Where two metals' barriers were calculated to differ by 0.65 eV or more, the measured difference was typically a third of that, so a ranking of metals is the calculation's, and may not hold in real contacts. The 25 electron barriers that were calculated at 0.6 eV or less, with 1.5 eV or more for holes, were 0.5 eV too low on average. About a fifth of the library was added after this comparison: most of its magnets, ordered alloys and semimetals, every crystal of over 24 atoms, and those with Pr, Nd or a noble gas. Eleven electron barriers with those metals, seven of them Cr's, were then 0.77 eV off, or 0.43 without Cr on BN, which was 2.2 eV too low. Three more were stopped unfinished.", "properties": {"electron barrier": {"bar": "missed, with an error in a change of substrate of 0.63 eV, against a bar of 0.40 and 1.31 for predicting no change", "least_change_taken_as_resolved": "0.65 eV"}, "hole barrier": {"bar": "missed, with an error in a change of substrate of 0.80 eV, against a bar of 0.40 and 1.71 for predicting no change", "least_change_taken_as_resolved": "0.8 eV"}}, "failed": {"a barrier's change between two metals on one substrate": "an error of 0.44 eV, against a bar of 0.40 and 0.38 for predicting no change", "work of separation": "an error in a change of 1.04 J/m², against a bar of 0.45 and 0.54 for predicting no change"}}, "known_limit": "Against measurements of liquid metals on crystals with a gap, this method's works of separation did worse than predicting no change. They are those of ideal, clean faces, and can be many times the measured ones, above all on diamond, SiC and nitrides.", "warnings": ["Nothing tests how far the two crystals would react in time, or whether this interface could be grown. Other faces, endings or oxygen contents can give very different values."], "caution": "Some of these results are doubtful; see the notes after them.", "substrate": {"formula": "MgAs4", "space_group": "P4_12_12", "lattice_lengths_A": [5.401, 5.401, 15.846], "face": "(100)", "cells_in_the_ending": 1, "outer_planes_before_relaxing": "Mg, As at 0.9 Å, As₂ at 1.5 Å, As at 2.0 Å (the cut goes through a plane of As₃, and leaves it partly filled, with As)", "on_the_relaxed_bare_face": "each element's outermost atom lies at a depth of 0.0 Å for As and 0.2 Å for Mg", "hse06_gap_eV": 1.4, "r2scan_rvv10_gap_without_spin_orbit_coupling_eV": 1.08, "spin_orbit_coupling_included": true, "bare_ionisation_energy_eV": 4.85, "bare_electron_affinity_eV": 3.45}, "film": {"formula": "LaMg2", "space_group": "Fd-3m", "lattice_lengths_A": [8.759, 8.759, 8.759], "face": "(111)", "cells_in_the_ending": 1, "outer_planes_before_relaxing": "Mg₃, La at 1.9 Å, Mg at 2.5 Å", "on_the_relaxed_bare_face": "each element's outermost atom lies at a depth of 0.0 Å for Mg and 1.9 Å for La", "note": "The lattice lengths are the unstrained crystal's, and the bare levels the strained film's.", "bare_work_function_eV": 3.8}, "fit": "5 cells of LaMg₂(111) on 2 of MgAs₄(100), with [1-21] along [010], in 171.1 Å² and 270 atoms; the film is strained by +2.3% and +0.7% in the plane and −1.0% along its normal", "values": {"electron_barrier_eV": 0.39, "hole_barrier_eV": 1.02, "work_of_separation_J_per_m2": 1.93, "shortest_distance_across_A": 2.52, "interface_dipole_eV": -0.03}, "standard_errors": {}, "definitions": {"electron_barrier_eV": "The substrate's conduction edge less the Fermi level.", "hole_barrier_eV": "The Fermi level less the substrate's valence edge.", "work_of_separation_J_per_m2": "The energy to part the interface into two relaxed slabs, with the film still strained.", "shortest_distance_across_A": "The shortest distance between an atom of the substrate and one of the film.", "interface_dipole_eV": "How far joining raises the film's levels against the substrate's, from where a common vacuum level puts them."}, "search": ["the learned potential PET-MAD, with D3's dispersion, relaxed 64 placings of 4 pairs of endings, and has a work of separation of 1.43 J/m² for this one", "MgAs₄ ends, before relaxing and in one cell of its face, in Mg, As at 0.9 Å, As₂ at 1.5 Å, As at 2.0 Å (the cut goes through a plane of As₃, and leaves it partly filled, with As)", "LaMg₂ ends, before relaxing and in one cell of its face, in Mg₃, La at 1.9 Å, Mg at 2.5 Å"], "other_endings": [], "bonding": "shortest distance across 2.52 Å (Mg–As, the film's atom first); contacts within 1.17 times their covalent radii and 0.7 Å of both atoms' shortest: Mg–As 21.0 per nm² at 2.52–3.03 Å, La–As 4.7 per nm² at 2.78–3.19 Å, Mg–Mg 1.8 per nm² at 2.99–3.26 Å, La–Mg 0.6 per nm² at 3.63 Å", "structure": {"cell_A": [[-10.801, 0.0, 0.0], [-5.401, -15.846, 0.0], [0.0, 0.0, 51.84]], "symbols": "Mg As As As As Mg As As As As As As As As Mg Mg As As As As As As As As Mg Mg As As As As As As As As Mg Mg As As As As As As As As Mg Mg As As As As As As As As Mg Mg As As As As As As As As Mg Mg As As As As As As As As Mg Mg As As As As As As As As Mg As As As As Mg Mg As As As As Mg As As As As As As As As Mg Mg As As As As As As As As Mg Mg As As As As As As As As Mg Mg As As As As As As As As Mg Mg As As As As As As As As Mg Mg As As As As As As As As Mg Mg As As As As As As As As Mg Mg As As As As As As As As Mg As As As As Mg La Mg La Mg Mg Mg La Mg La Mg Mg Mg La Mg La Mg Mg Mg La Mg La Mg Mg Mg La Mg La Mg Mg Mg La Mg La Mg Mg Mg La Mg La Mg Mg Mg La Mg La Mg Mg Mg La Mg La Mg Mg Mg La Mg La Mg Mg Mg La Mg La Mg Mg Mg La Mg La Mg Mg Mg La Mg La Mg Mg Mg La Mg La Mg Mg Mg La Mg La Mg Mg Mg", "substrate_atoms": 180, "positions_from_the_learned_potential_A": [[-9.09, -4.25, 7.02], [-7.64, -2.04, 6.82], [-10.45, -15.63, 8.06], [-7.94, -6.46, 7.54], [-5.99, -3.36, 8.02], [-9.63, -7.77, 9.08], [-8.38, -0.87, 8.82], [-5.54, -13.68, 9.19], [-7.32, -4.95, 9.36], [-5.91, -9.89, 9.5], [-10.32, -2.04, 9.8], [-8.95, -12.55, 10.04], [-10.73, -5.83, 10.44], [-7.63, -8.68, 10.71], [-6.48, -15.8, 10.79], [-9.12, -3.95, 11.43], [-10.42, -11.1, 11.41], [-8.0, -13.87, 11.85], [-6.34, -7.17, 12.16], [-7.54, -1.96, 12.3], [-8.64, -9.9, 12.54], [-9.86, -15.1, 12.78], [-8.22, -5.94, 12.96], [-5.76, -3.22, 13.37], [-7.03, -11.88, 13.49], [-9.73, -7.92, 14.05], [-8.46, -0.75, 14.17], [-5.52, -13.87, 14.58], [-7.15, -4.71, 14.76], [-5.94, -9.9, 15.0], [-10.26, -1.98, 15.24], [-9.05, -12.63, 15.48], [-10.68, -5.94, 15.66], [-7.74, -8.67, 16.07], [-1.07, 0.0, 16.19], [-9.17, -3.96, 16.75], [-10.44, -11.14, 16.87], [-7.98, -13.86, 17.28], [-6.35, -7.18, 17.46], [-7.56, -1.98, 17.7], [-8.64, -9.9, 17.94], [-9.86, -15.1, 18.18], [-8.22, -5.94, 18.36], [-5.76, -3.22, 18.77], [-7.03, -11.88, 18.89], [-9.73, -7.92, 19.45], [-8.46, -0.75, 19.57], [-5.52, -13.87, 19.98], [-7.15, -4.71, 20.16], [-5.94, -9.9, 20.4], [-10.26, -1.98, 20.64], [-9.05, -12.63, 20.88], [-10.68, -5.94, 21.06], [-7.74, -8.67, 21.47], [-1.07, 0.0, 21.59], [-9.17, -3.96, 22.15], [-10.44, -11.14, 22.27], [-7.98, -13.86, 22.68], [-6.35, -7.18, 22.86], [-7.56, -1.98, 23.1], [-8.64, -9.9, 23.34], [-9.86, -15.1, 23.58], [-8.22, -5.94, 23.76], [-5.76, -3.22, 24.17], [-7.03, -11.88, 24.29], [-9.73, -7.92, 24.85], [-8.46, -0.75, 24.98], [-5.52, -13.87, 25.38], [-7.15, -4.71, 25.56], [-6.07, -9.81, 25.79], [-10.23, -2.02, 26.05], [-9.03, -12.61, 26.23], [-10.75, -5.97, 26.58], [-7.81, -8.6, 27.04], [-1.07, -0.1, 26.88], [-9.25, -4.01, 27.68], [-10.38, -11.11, 27.66], [-8.0, -14.02, 28.01], [-6.37, -7.2, 28.47], [-7.59, -1.94, 28.24], [-8.69, -9.88, 28.97], [-10.03, -15.2, 28.62], [-8.36, -6.06, 29.48], [-5.84, -3.36, 29.08], [-7.0, -11.89, 29.37], [-7.88, -0.47, 30.2], [-4.75, -13.01, 30.45], [-7.07, -4.45, 30.9], [-11.15, -1.17, 31.51], [-6.74, -14.88, 30.37], [-3.69, -4.25, 7.02], [-2.24, -2.04, 6.82], [-15.85, -15.63, 8.06], [-2.54, -6.46, 7.54], [-11.39, -3.36, 8.02], [-4.23, -7.77, 9.08], [-2.98, -0.87, 8.82], [-10.94, -13.68, 9.19], [-1.92, -4.95, 9.36], [-11.31, -9.89, 9.5], [-4.92, -2.04, 9.8], [-14.35, -12.55, 10.04], [-5.33, -5.83, 10.44], [-13.03, -8.68, 10.71], [-11.88, -15.8, 10.79], [-3.72, -3.95, 11.43], [-5.02, -11.1, 11.41], [-13.4, -13.87, 11.85], [-11.74, -7.17, 12.16], [-2.14, -1.96, 12.3], [-14.04, -9.9, 12.54], [-15.26, -15.1, 12.78], [-2.82, -5.94, 12.96], [-11.16, -3.22, 13.37], [-12.44, -11.88, 13.49], [-4.33, -7.92, 14.05], [-3.06, -0.75, 14.17], [-10.92, -13.87, 14.58], [-1.75, -4.71, 14.76], [-11.34, -9.9, 15.0], [-4.86, -1.98, 15.24], [-14.45, -12.63, 15.48], [-5.28, -5.94, 15.66], [-13.14, -8.67, 16.07], [-6.47, 0.0, 16.19], [-3.77, -3.96, 16.75], [-5.04, -11.14, 16.87], [-13.38, -13.86, 17.28], [-11.75, -7.18, 17.46], [-2.16, -1.98, 17.7], [-14.04, -9.9, 17.94], [-15.26, -15.1, 18.18], [-2.82, -5.94, 18.36], [-11.16, -3.22, 18.77], [-12.44, -11.88, 18.89], [-4.33, -7.92, 19.45], [-3.06, -0.75, 19.57], [-10.92, -13.87, 19.98], [-1.75, -4.71, 20.16], [-11.34, -9.9, 20.4], [-4.86, -1.98, 20.64], [-14.45, -12.63, 20.88], [-5.28, -5.94, 21.06], [-13.14, -8.67, 21.47], [-6.47, 0.0, 21.59], [-3.77, -3.96, 22.15], [-5.04, -11.14, 22.27], [-13.38, -13.86, 22.68], [-11.75, -7.18, 22.86], [-2.16, -1.98, 23.1], [-14.04, -9.9, 23.34], [-15.26, -15.1, 23.58], [-2.82, -5.94, 23.76], [-11.16, -3.22, 24.17], [-12.44, -11.88, 24.29], [-4.33, -7.92, 24.85], [-3.06, -0.75, 24.98], [-10.92, -13.87, 25.38], [-1.75, -4.71, 25.56], [-11.37, -9.87, 25.82], [-4.8, -2.04, 26.03], [-14.48, -12.55, 26.18], [-5.35, -6.02, 26.55], [-13.23, -8.62, 26.84], [-6.4, -0.1, 26.73], [-3.69, -4.12, 27.47], [-5.12, -11.07, 27.58], [-13.28, -13.94, 27.76], [-11.83, -7.29, 28.33], [-2.08, -2.22, 28.44], [-3.42, -9.76, 28.75], [-15.06, -15.04, 28.98], [-2.88, -6.03, 29.38], [-11.09, -3.08, 29.86], [-12.61, -11.73, 29.0], [-3.34, -0.82, 30.04], [-11.64, -11.83, 31.35], [-11.82, -5.38, 30.94], [-5.07, -2.35, 31.16], [-11.48, -14.25, 30.51], [-11.65, -12.98, 45.02], [-8.04, -12.99, 44.72], [-9.84, -9.82, 43.92], [-7.14, -14.57, 42.13], [-7.14, -11.41, 42.13], [-9.83, -12.99, 42.13], [-9.85, -9.82, 40.29], [-11.64, -12.99, 39.64], [-8.03, -12.99, 39.0], [-10.74, -8.24, 37.14], [-10.73, -11.41, 37.15], [-8.03, -9.82, 37.14], [-8.06, -12.87, 35.37], [-9.88, -9.75, 34.57], [-11.69, -13.08, 34.0], [-9.04, -11.39, 32.13], [-8.97, -14.54, 32.48], [-11.76, -9.38, 32.13], [-6.25, -9.82, 45.02], [-13.44, -9.82, 44.72], [-4.44, -6.65, 43.92], [-12.54, -11.4, 42.13], [-12.54, -8.24, 42.13], [-4.43, -9.82, 42.13], [-4.45, -6.65, 40.29], [-6.24, -9.83, 39.64], [-13.43, -9.82, 39.0], [-5.34, -5.07, 37.14], [-5.33, -8.24, 37.15], [-2.63, -6.65, 37.14], [-13.49, -9.76, 35.29], [-4.44, -6.65, 34.5], [-6.25, -9.7, 33.8], [-3.73, -8.14, 31.06], [-14.27, -11.31, 32.12], [-6.28, -6.76, 32.05], [-6.25, -3.48, 45.02], [-2.64, -3.48, 44.72], [-4.44, -0.31, 43.92], [-1.74, -5.06, 42.13], [-1.74, -1.9, 42.13], [-4.43, -3.48, 42.13], [-4.45, -0.32, 40.29], [-6.24, -3.49, 39.64], [-2.63, -3.48, 39.0], [-10.74, -14.58, 37.14], [-5.33, -1.9, 37.15], [-2.63, -0.31, 37.14], [-2.65, -3.53, 35.58], [-4.42, -0.28, 34.82], [-6.18, -3.63, 33.8], [-3.11, -1.73, 32.7], [-3.55, -4.85, 32.02], [-6.29, -0.4, 32.59], [-11.65, -6.65, 45.02], [-8.04, -6.65, 44.72], [-9.84, -3.48, 43.92], [-7.14, -8.23, 42.13], [-7.14, -5.07, 42.13], [-9.83, -6.65, 42.13], [-9.85, -3.48, 40.29], [-11.64, -6.66, 39.64], [-8.03, -6.65, 39.0], [-10.74, -1.9, 37.14], [-10.73, -5.07, 37.15], [-8.03, -3.48, 37.14], [-8.03, -6.77, 35.24], [-9.68, -3.58, 34.76], [-11.76, -6.57, 33.89], [-9.16, -5.28, 32.29], [-8.91, -8.22, 31.4], [-11.65, -3.45, 32.75], [-0.85, -0.31, 45.02], [-8.04, -0.31, 44.72], [-4.44, -12.99, 43.92], [-7.14, -1.9, 42.13], [-12.54, -14.58, 42.13], [-9.83, -0.31, 42.13], [-4.45, -12.99, 40.29], [-0.84, -0.32, 39.64], [-8.03, -0.31, 39.0], [-5.34, -11.41, 37.14], [-5.33, -14.58, 37.15], [-13.43, -12.99, 37.14], [-8.04, -0.34, 35.45], [-4.4, -12.9, 34.67], [-0.7, -0.3, 34.26], [-14.47, -14.72, 32.31], [-8.74, -2.1, 32.2], [-6.42, -12.88, 32.5]], "relaxed_positions_A": [[-9.09, -4.25, 7.02], [-7.64, -2.04, 6.82], [-10.45, -15.63, 8.06], [-7.94, -6.46, 7.54], [-5.99, -3.36, 8.02], [-9.63, -7.77, 9.08], [-8.38, -0.87, 8.82], [-5.54, -13.68, 9.19], [-7.32, -4.95, 9.36], [-5.91, -9.89, 9.5], [-10.32, -2.04, 9.8], [-8.95, -12.55, 10.04], [-10.73, -5.83, 10.44], [-7.63, -8.68, 10.71], [-6.48, -15.8, 10.79], [-9.12, -3.95, 11.43], [-10.42, -11.1, 11.41], [-8.0, -13.87, 11.85], [-6.34, -7.17, 12.16], [-7.54, -1.96, 12.3], [-8.64, -9.9, 12.54], [-9.86, -15.1, 12.78], [-8.22, -5.94, 12.96], [-5.76, -3.22, 13.37], [-7.03, -11.88, 13.49], [-9.73, -7.92, 14.05], [-8.46, -0.75, 14.17], [-5.52, -13.87, 14.58], [-7.15, -4.71, 14.76], [-5.94, -9.9, 15.0], [-10.26, -1.98, 15.24], [-9.05, -12.63, 15.48], [-10.68, -5.94, 15.66], [-7.74, -8.67, 16.07], [-1.07, 0.0, 16.19], [-9.17, -3.96, 16.75], [-10.44, -11.14, 16.87], [-7.98, -13.86, 17.28], [-6.35, -7.18, 17.46], [-7.56, -1.98, 17.7], [-8.64, -9.9, 17.94], [-9.86, -15.1, 18.18], [-8.22, -5.94, 18.36], [-5.76, -3.22, 18.77], [-7.03, -11.88, 18.89], [-9.73, -7.92, 19.45], [-8.46, -0.75, 19.57], [-5.52, -13.87, 19.98], [-7.15, -4.71, 20.16], [-5.94, -9.9, 20.4], [-10.26, -1.98, 20.64], [-9.05, -12.63, 20.88], [-10.68, -5.94, 21.06], [-7.74, -8.67, 21.47], [-1.07, 0.0, 21.59], [-9.17, -3.96, 22.15], [-10.44, -11.14, 22.27], [-7.98, -13.86, 22.68], [-6.35, -7.18, 22.86], [-7.56, -1.98, 23.1], [-8.64, -9.9, 23.34], [-9.86, -15.1, 23.58], [-8.22, -5.94, 23.76], [-5.76, -3.22, 24.17], [-7.03, -11.88, 24.29], [-9.73, -7.92, 24.85], [-8.46, -0.75, 24.98], [-5.52, -13.87, 25.38], [-7.15, -4.71, 25.56], [-5.96, -9.88, 25.8], [-10.24, -2.0, 26.04], [-9.02, -12.62, 26.18], [-10.72, -5.92, 26.55], [-7.77, -8.62, 26.84], [-0.99, -0.08, 26.99], [-9.31, -3.87, 27.83], [-10.41, -11.13, 27.57], [-8.08, -13.96, 27.98], [-6.37, -7.18, 28.27], [-7.34, -2.13, 28.61], [-8.69, -9.86, 28.72], [-9.96, -15.28, 28.72], [-8.17, -5.88, 29.32], [-5.94, -2.94, 30.39], [-7.05, -11.81, 29.23], [-8.33, -0.61, 30.24], [-6.4, -12.17, 31.67], [-7.06, -5.04, 31.32], [-11.39, -0.59, 32.28], [-6.37, -14.58, 30.46], [-3.69, -4.25, 7.02], [-2.24, -2.04, 6.82], [-15.85, -15.63, 8.06], [-2.54, -6.46, 7.54], [-11.39, -3.36, 8.02], [-4.23, -7.77, 9.08], [-2.98, -0.87, 8.82], [-10.94, -13.68, 9.19], [-1.92, -4.95, 9.36], [-11.31, -9.89, 9.5], [-4.92, -2.04, 9.8], [-14.35, -12.55, 10.04], [-5.33, -5.83, 10.44], [-13.03, -8.68, 10.71], [-11.88, -15.8, 10.79], [-3.72, -3.95, 11.43], [-5.02, -11.1, 11.41], [-13.4, -13.87, 11.85], [-11.74, -7.17, 12.16], [-2.14, -1.96, 12.3], [-14.04, -9.9, 12.54], [-15.26, -15.1, 12.78], [-2.82, -5.94, 12.96], [-11.16, -3.22, 13.37], [-12.44, -11.88, 13.49], [-4.33, -7.92, 14.05], [-3.06, -0.75, 14.17], [-10.92, -13.87, 14.58], [-1.75, -4.71, 14.76], [-11.34, -9.9, 15.0], [-4.86, -1.98, 15.24], [-14.45, -12.63, 15.48], [-5.28, -5.94, 15.66], [-13.14, -8.67, 16.07], [-6.47, 0.0, 16.19], [-3.77, -3.96, 16.75], [-5.04, -11.14, 16.87], [-13.38, -13.86, 17.28], [-11.75, -7.18, 17.46], [-2.16, -1.98, 17.7], [-14.04, -9.9, 17.94], [-15.26, -15.1, 18.18], [-2.82, -5.94, 18.36], [-11.16, -3.22, 18.77], [-12.44, -11.88, 18.89], [-4.33, -7.92, 19.45], [-3.06, -0.75, 19.57], [-10.92, -13.87, 19.98], [-1.75, -4.71, 20.16], [-11.34, -9.9, 20.4], [-4.86, -1.98, 20.64], [-14.45, -12.63, 20.88], [-5.28, -5.94, 21.06], [-13.14, -8.67, 21.47], [-6.47, 0.0, 21.59], [-3.77, -3.96, 22.15], [-5.04, -11.14, 22.27], [-13.38, -13.86, 22.68], [-11.75, -7.18, 22.86], [-2.16, -1.98, 23.1], [-14.04, -9.9, 23.34], [-15.26, -15.1, 23.58], [-2.82, -5.94, 23.76], [-11.16, -3.22, 24.17], [-12.44, -11.88, 24.29], [-4.33, -7.92, 24.85], [-3.06, -0.75, 24.98], [-10.92, -13.87, 25.38], [-1.75, -4.71, 25.56], [-11.43, -9.82, 25.83], [-4.83, -2.01, 26.05], [-14.43, -12.63, 26.2], [-5.28, -5.93, 26.49], [-13.22, -8.6, 26.97], [-6.45, -0.11, 26.91], [-3.67, -3.99, 27.57], [-4.99, -11.14, 27.62], [-13.42, -13.97, 27.93], [-12.0, -6.94, 28.36], [-1.82, -2.22, 28.7], [-3.27, -9.91, 28.85], [-15.27, -15.2, 28.85], [-3.2, -5.88, 29.56], [-10.98, -3.57, 29.98], [-12.38, -11.93, 29.23], [-3.01, -0.48, 30.22], [-11.72, -12.44, 31.64], [-10.98, -7.95, 32.08], [-4.01, -3.17, 33.33], [-11.54, -14.87, 30.78], [-11.95, -13.99, 45.59], [-8.33, -13.99, 45.28], [-10.14, -10.82, 44.49], [-7.44, -15.57, 42.69], [-7.44, -12.41, 42.7], [-10.13, -13.99, 42.7], [-10.14, -10.82, 40.86], [-11.93, -14.0, 40.21], [-8.33, -13.99, 39.57], [-11.03, -9.24, 37.71], [-11.03, -12.41, 37.72], [-8.33, -10.82, 37.71], [-8.45, -13.96, 36.07], [-10.08, -10.8, 35.19], [-11.77, -13.95, 34.28], [-9.07, -12.52, 32.62], [-9.09, -15.85, 32.79], [-12.18, -10.22, 32.88], [-6.55, -10.82, 45.59], [-13.73, -10.82, 45.28], [-4.74, -7.65, 44.49], [-12.84, -12.4, 42.69], [-12.84, -9.24, 42.7], [-4.73, -10.82, 42.7], [-4.74, -7.66, 40.86], [-6.53, -10.83, 40.21], [-13.73, -10.82, 39.57], [-5.63, -6.07, 37.71], [-5.63, -9.24, 37.72], [-2.93, -7.65, 37.71], [-13.69, -10.78, 36.04], [-4.75, -7.65, 35.14], [-6.4, -10.92, 34.43], [-4.61, -8.03, 30.23], [-14.51, -12.32, 32.64], [-6.46, -7.65, 32.63], [-6.55, -4.48, 45.59], [-2.93, -4.48, 45.28], [-4.74, -1.32, 44.49], [-2.04, -6.07, 42.69], [-2.04, -2.9, 42.7], [-4.73, -4.48, 42.7], [-4.74, -1.32, 40.86], [-6.53, -4.49, 40.21], [-2.93, -4.48, 39.57], [-11.03, -15.58, 37.71], [-5.63, -2.9, 37.72], [-2.93, -1.32, 37.71], [-3.12, -4.55, 35.93], [-4.82, -1.33, 35.27], [-6.78, -4.4, 34.31], [-3.27, -3.21, 30.71], [-3.99, -5.89, 32.64], [-6.4, -1.44, 32.65], [-11.95, -7.65, 45.59], [-8.33, -7.65, 45.28], [-10.14, -4.49, 44.49], [-7.44, -9.24, 42.69], [-7.44, -6.07, 42.7], [-10.13, -7.65, 42.7], [-10.14, -4.49, 40.86], [-11.93, -7.66, 40.21], [-8.33, -7.65, 39.57], [-11.03, -2.9, 37.71], [-11.03, -6.07, 37.72], [-8.33, -4.49, 37.71], [-8.23, -7.63, 35.85], [-10.14, -4.54, 35.18], [-12.04, -7.43, 34.69], [-9.18, -6.2, 32.81], [-9.91, -7.84, 29.8], [-12.02, -5.6, 31.34], [-1.15, -1.31, 45.59], [-8.33, -1.31, 45.28], [-4.74, -13.99, 44.49], [-7.44, -2.9, 42.69], [-12.84, -15.58, 42.7], [-10.13, -1.32, 42.7], [-4.74, -13.99, 40.86], [-1.13, -1.32, 40.21], [-8.33, -1.31, 39.57], [-5.63, -12.41, 37.71], [-5.63, -15.58, 37.72], [-13.73, -13.99, 37.71], [-8.31, -1.33, 35.91], [-4.44, -13.85, 35.29], [-1.43, -1.96, 34.55], [-14.38, -15.59, 32.84], [-9.47, -2.64, 31.93], [-6.56, -14.19, 33.42]], "largest_force_eV_per_A": 0.064}, "notes_on_the_results": {"warnings": ["The slab of MgAs₄ carries a field, by which its levels are put 0.14 eV lower at the interface than in its middle. The values are less sure for that.", "MgAs₄'s bare levels, and so the dipole, are those of its partly filled plane, and may be far from a real surface's. So may the line-up, where the crystals hardly bond.", "The joined cell has rearranged, moving an atom of As in MgAs₄ by 3.8 Å and an atom of Mg in LaMg₂ by 3.3 Å, and another search could end elsewhere.", "The crystals have begun to react or mix, and the values include that. These atoms have lost at least half of their shortest bonds to their own crystal, and are bonded to the other: 4 As of MgAs₄ (from As to Mg) and 2 Mg of LaMg₂ (from Mg to As)."]}, "run_times": ["structure search with the learned potential PET-MAD and D3 (270 atoms): 1,526 s on 16 vCPUs (AMD EPYC).", "r²SCAN+rVV10 potentials and edges of a bulk crystal in our DFT code (20 atoms): 9 s on 16 vCPUs (AMD EPYC).", "HSE06 band edges of a bulk crystal in our DFT code (20 atoms): 27 s on 16 vCPUs (AMD EPYC).", "r²SCAN+rVV10 relaxation of a slab in our DFT code, 2 runs (270 atoms): 2,670 to 3,888 s each on 60 vCPUs (AMD EPYC, Intel Xeon).", "r²SCAN+rVV10 single point of a slab in our DFT code (270 atoms): 508 s on 60 vCPUs (Intel Xeon).", "r²SCAN+rVV10 relaxation of a slab in our DFT code, 2 runs (90 to 180 atoms): 78 to 284 s each on 16 vCPUs (AMD EPYC).", "r²SCAN+rVV10 single point of a slab in our DFT code, 2 runs (90 to 180 atoms): 43 to 364 s each on 16 vCPUs (AMD EPYC).", "r²SCAN+rVV10 relaxation of a slab in our DFT code, with no result as it stopped with an error, 4 runs: 396 to 1,096 s each on 16 vCPUs (AMD EPYC, Intel Xeon)."]}